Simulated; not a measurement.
{"material": "amorphous Si₆₉La₃₁ oxide", "family": "silicate, aluminate and oxynitride glasses", "design": {"Al": 0, "Mg": 0, "Sr": 0, "La": 31, "Y": 0, "Sc": 0, "Ta": 0, "Ti": 0, "nitrogen": 0}, "nominal_atomic_percent": {"Si": 24.25, "La": 10.9, "O": 64.85}, "method": "One small cell of this glass, which a learned potential quenched from the melt. r²SCAN in the DFT code relaxed the atoms without spin, in a cell whose volume the potential had set, and HSE06 was run on the result. A gap lies between a cell's highest filled and lowest empty levels at Γ, so tail and defect states count. The formation energy is from the elements' crystals and O₂ and N₂ molecules, with no correction. The quench is many orders of magnitude faster than any real melt's, and the glass has no hydrogen or pores, so a deposited film may be denser or lighter. This composition may crystallise or unmix when it is really melted.", "check_against_measurements": "None of these values has been checked against measurements.", "atoms_in_the_cell": {"La": 8, "O": 50, "Si": 19}, "shows_crystalline_order": false, "formation_energy_ev_per_atom": -3.163, "r2scan_gap_ev": 4.546, "hse06_gap_ev": 5.788, "relaxation": {"converged": true, "steps": 7, "energy_change_ev": -0.116, "largest_force_left_ev_per_angstrom": 0.039}, "structure_from_the_learned_potential": {"cubic_cell_side_angstrom": 10.502, "positions_angstrom": {"La": [[6.831, 0.318, 3.183], [10.064, 1.399, 7.688], [2.634, 6.632, 3.012], [3.633, 4.742, 10.318], [1.199, 10.284, 3.86], [7.124, 9.588, 6.918], [9.396, 9.841, 0.347], [8.546, 5.633, 8.482]], "O": [[6.875, 7.086, 7.342], [0.525, 5.371, 4.552], [7.413, 8.889, 4.711], [0.843, 0.962, 9.63], [0.539, 8.261, 0.393], [6.246, 8.264, 9.407], [1.767, 5.972, 1.022], [0.114, 10.057, 5.987], [2.399, 6.103, 6.765], [6.582, 7.031, 2.968], [4.587, 5.642, 1.887], [7.028, 4.454, 2.358], [4.271, 7.776, 7.663], [10.092, 7.334, 6.33], [3.458, 1.859, 9.896], [2.491, 6.954, 9.374], [5.235, 0.006, 9.032], [5.283, 5.76, 9.115], [8.537, 8.902, 2.438], [3.018, 8.865, 2.829], [9.563, 9.243, 8.144], [6.893, 3.689, 5.877], [7.531, 2.668, 0.482], [4.384, 9.093, 0.574], [0.755, 2.881, 3.611], [8.506, 3.26, 8.513], [1.498, 2.7, 1.044], [9.568, 3.674, 1.75], [1.677, 3.605, 6.027], [4.276, 4.349, 6.484], [8.905, 6.741, 4.056], [2.835, 0.619, 5.079], [8.164, 0.839, 9.112], [8.118, 1.283, 6.327], [8.099, 5.256, 0.118], [4.012, 1.539, 7.276], [2.39, 0.25, 1.213], [0.037, 6.152, 9.331], [4.708, 0.437, 2.475], [10.235, 1.004, 2.057], [5.901, 2.484, 8.963], [5.299, 5.051, 4.243], [4.782, 2.442, 4.844], [7.891, 2.189, 3.869], [1.676, 8.533, 7.44], [6.882, 10.116, 0.71], [5.481, 0.069, 5.617], [2.533, 4.064, 8.482], [9.577, 3.343, 5.669], [0.86, 7.867, 4.08]], "Si": [[0.185, 2.56, 2.074], [0.482, 3.785, 4.94], [4.615, 1.488, 8.762], [2.02, 1.413, 0.127], [5.93, 5.55, 2.808], [4.237, 1.099, 5.674], [10.33, 6.858, 4.77], [3.691, 9.921, 1.802], [2.705, 7.337, 7.804], [2.727, 4.489, 6.966], [7.507, 2.304, 9.383], [0.113, 8.777, 7.003], [7.877, 7.888, 3.51], [5.621, 7.123, 8.371], [5.732, 9.534, 10.282], [8.059, 2.615, 5.394], [1.07, 6.873, 10.311], [5.337, 3.873, 5.365], [8.078, 4.067, 1.171]]}}, "structure_relaxed_by_dft": {"cubic_cell_side_angstrom": 10.502, "positions_angstrom": {"La": [[6.828, 0.34, 3.15], [10.038, 1.364, 7.731], [2.563, 6.687, 2.9], [3.657, 4.687, 10.31], [1.186, 10.297, 3.87], [7.053, 9.572, 6.877], [9.401, 9.772, 0.342], [8.575, 5.582, 8.408]], "O": [[6.862, 7.079, 7.374], [0.476, 5.404, 4.567], [7.411, 8.906, 4.687], [0.815, 0.911, 9.684], [0.573, 8.193, 0.432], [6.246, 8.231, 9.471], [1.756, 5.864, 0.949], [0.134, 10.056, 5.988], [2.443, 6.117, 6.779], [6.551, 7.065, 2.946], [4.546, 5.661, 1.923], [7.017, 4.51, 2.284], [4.297, 7.797, 7.688], [10.075, 7.366, 6.322], [3.431, 1.823, 9.91], [2.523, 6.94, 9.37], [5.197, 10.464, 9.048], [5.268, 5.737, 9.136], [8.537, 8.879, 2.419], [3.008, 8.906, 2.873], [9.597, 9.26, 8.165], [6.948, 3.692, 5.908], [7.545, 2.682, 0.479], [4.37, 9.095, 0.624], [0.751, 2.934, 3.596], [8.482, 3.213, 8.519], [1.482, 2.702, 1.038], [9.569, 3.715, 1.732], [1.746, 3.671, 5.957], [4.339, 4.384, 6.502], [8.86, 6.739, 4.064], [2.815, 0.704, 5.066], [8.148, 0.796, 9.139], [8.126, 1.269, 6.324], [8.133, 5.267, 0.055], [4.023, 1.518, 7.285], [2.368, 0.252, 1.257], [0.05, 6.183, 9.234], [4.693, 0.469, 2.496], [10.216, 1.028, 2.085], [5.878, 2.434, 9.007], [5.376, 5.041, 4.251], [4.833, 2.455, 4.884], [7.921, 2.219, 3.871], [1.686, 8.533, 7.444], [6.858, 10.122, 0.728], [5.439, 0.049, 5.579], [2.557, 4.041, 8.444], [9.627, 3.315, 5.698], [0.818, 7.882, 4.046]], "Si": [[0.162, 2.581, 2.071], [0.496, 3.816, 4.935], [4.594, 1.446, 8.783], [1.992, 1.393, 0.154], [5.917, 5.572, 2.796], [4.235, 1.118, 5.671], [10.292, 6.889, 4.766], [3.689, 9.95, 1.83], [2.731, 7.356, 7.808], [2.78, 4.511, 6.952], [7.492, 2.266, 9.399], [0.128, 8.789, 7.011], [7.857, 7.894, 3.498], [5.623, 7.107, 8.413], [5.714, 9.513, 10.312], [8.086, 2.6, 5.396], [1.086, 6.827, 10.267], [5.399, 3.885, 5.386], [8.088, 4.098, 1.126]]}}, "run_times": ["a learned potential's quench at 7 K/ps in LAMMPS, 4 melts to a run, 4 runs (401 atoms): 2,485 to 4,068 s each on 4 vCPUs (AMD EPYC, Intel Xeon).", "a learned potential's quench of 6 small cells in LAMMPS (77 atoms): 223 s on 4 vCPUs (AMD EPYC).", "r²SCAN relaxation, 6 runs (77 to 82 atoms): 29 to 122 s each on 16 vCPUs (AMD EPYC, Intel Xeon).", "r²SCAN single point, 6 runs (77 to 82 atoms): 6 to 24 s each on 16 vCPUs (AMD EPYC, Intel Xeon).", "HSE06 single point, 6 runs (77 to 82 atoms): 16 to 36 s each on 16 vCPUs (AMD EPYC, Intel Xeon)."]}